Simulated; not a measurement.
{"material": "Pm-3m NdB₆(111) on I4/mcm TlInSe₂(110)", "family": "metals on semiconductors and insulators", "design": {"substrate": "TlInSe2", "film": "NdB6", "fit": 1}, "method": "One abrupt interface between two stoichiometric slabs in vacuum, at 0 K, with the film strained to the substrate. Indices are on the axes of each space group's standard setting. Each crystal was relaxed beforehand in r²SCAN+rVV10 in VASP. The learned potential PET-MAD ranked its faces and endings, and with D3 chose the arrangement, and but for magnetic metals and some other magnets set the film's thinning and inner displacements and each slab's far face, which DFT holds as they are. r²SCAN+rVV10 in our DFT code (PAW, 480 eV, dipole correction) relaxed up to 6 Å on each side of the interface, and the same atoms of each slab alone, for up to three pairs of endings. The values are those of the pair with the highest work of separation less the cost of its two cuts, which is the potential's less what the bare slabs gain in DFT. Band edges are those of the unstrained bulk crystals in HSE06, plus any spin–orbit shift, lined up by the atoms' potentials in each slab's middle, and followed to the interface along any field there. The spin–orbit shifts of TlInSe₂ are HSE06's own, on that build. They're how far the whole zone's edges move, against the mean potential, when the coupling is turned on.", "check_against_measurements": {"summary": "The barriers were compared with published measurements on 249 pairs, whatever face was measured and with a pair's two barriers related by its measured gap, and were 0.45 eV off for electrons and 0.53 for holes (root mean square), with the largest misses on wide gaps. Their differences between two substrates under one metal beat predicting none, though for electrons only narrowly without the gaps of over 5 eV, but those between two metals on one substrate didn't: they were 0.44 eV off against 0.38, though 70% of those measured at 0.2 eV or more had the right sign. The works were compared with those of 62 pairs, mostly from liquid drops on ceramics or glass and then raised by 28% (the median by which the solid metals' calculated surface energies exceed their liquids' measured surface tensions), and were 0.76 J/m² too high on average, most of all on nitrides, SiC and diamond, and their differences were worse than predicting none (1.04 against 0.54 J/m²). The dipole is unchecked. Where two metals' barriers were calculated to differ by 0.65 eV or more, the measured difference was typically a third of that, so a ranking of metals is the calculation's, and may not hold in real contacts. The 25 electron barriers that were calculated at 0.6 eV or less, with 1.5 eV or more for holes, were 0.5 eV too low on average. About a fifth of the library was added after this comparison: most of its magnets, ordered alloys and semimetals, every crystal of over 24 atoms, and those with Pr, Nd or a noble gas. Eleven electron barriers with those metals, seven of them Cr's, were then 0.77 eV off, or 0.43 without Cr on BN, which was 2.2 eV too low. Three more were stopped unfinished.", "properties": {"electron barrier": {"bar": "missed, with an error in a change of substrate of 0.63 eV, against a bar of 0.40 and 1.31 for predicting no change", "least_change_taken_as_resolved": "0.65 eV"}, "hole barrier": {"bar": "missed, with an error in a change of substrate of 0.80 eV, against a bar of 0.40 and 1.71 for predicting no change", "least_change_taken_as_resolved": "0.8 eV"}}, "failed": {"a barrier's change between two metals on one substrate": "an error of 0.44 eV, against a bar of 0.40 and 0.38 for predicting no change", "work of separation": "an error in a change of 1.04 J/m², against a bar of 0.45 and 0.54 for predicting no change"}}, "known_limit": "Against measurements of liquid metals on crystals with a gap, this method's works of separation did worse than predicting no change. They are those of ideal, clean faces, and can be many times the measured ones, above all on diamond, SiC and nitrides.", "warnings": ["The 4f electrons of Nd are held in the core, as for a trivalent atom, by pslibrary's PAW files with an added f projector that was set by agreement with VASP.", "Nothing tests how far the two crystals would react in time, or whether this interface could be grown. Other faces, endings or oxygen contents can give very different values."], "caution": "Some of these results are doubtful; see the notes after them.", "substrate": {"formula": "TlInSe2", "space_group": "I4/mcm", "lattice_lengths_A": [8.07, 8.07, 6.866], "face": "(110)", "cells_in_the_ending": 1, "outer_planes_before_relaxing": "Tl, Se at 0.9 Å, In₂Se₂ at 2.9 Å (the cut goes through a plane of Tl₂, and leaves it partly filled, with Tl)", "on_the_relaxed_bare_face": "each element's outermost atom lies at a depth of 0.0 Å for Tl, 0.5 Å for Se and 2.5 Å for In", "hse06_gap_eV": 0.9, "r2scan_rvv10_gap_without_spin_orbit_coupling_eV": 0.93, "spin_orbit_coupling_included": true, "bare_ionisation_energy_eV": 4.58, "bare_electron_affinity_eV": 3.68}, "film": {"formula": "NdB6", "space_group": "Pm-3m", "lattice_lengths_A": [4.124, 4.124, 4.124], "face": "(111)", "cells_in_the_ending": 1, "outer_planes_before_relaxing": "B₃, Nd at 0.5 Å, B₃ at 1.0 Å, B₃ at 2.4 Å", "on_the_relaxed_bare_face": "each element's outermost atom lies at a depth of 0.0 Å for B and 0.5 Å for Nd", "note": "The lattice lengths are the unstrained crystal's, and the bare levels the strained film's.", "bare_work_function_eV": 4.11}, "fit": "4 cells of NdB₆(111) on 3 of TlInSe₂(110), with [1-10] along [1-10], in 117.5 Å² and 236 atoms; the film is strained by +1.9% and −2.2% in the plane and +0.2% along its normal", "values": {"electron_barrier_eV": 0.17, "hole_barrier_eV": 0.73, "work_of_separation_J_per_m2": 0.35, "shortest_distance_across_A": 2.75, "interface_dipole_eV": 0.26}, "standard_errors": {}, "definitions": {"electron_barrier_eV": "The substrate's conduction edge less the Fermi level.", "hole_barrier_eV": "The Fermi level less the substrate's valence edge.", "work_of_separation_J_per_m2": "The energy to part the interface into two relaxed slabs, with the film still strained.", "shortest_distance_across_A": "The shortest distance between an atom of the substrate and one of the film.", "interface_dipole_eV": "How far joining raises the film's levels against the substrate's, from where a common vacuum level puts them."}, "search": ["the learned potential PET-MAD, with D3's dispersion, relaxed 32 placings, and has a work of separation of 0.30 J/m² for this one", "TlInSe₂ ends, before relaxing and in one cell of its face, in Tl, Se at 0.9 Å, In₂Se₂ at 2.9 Å (the cut goes through a plane of Tl₂, and leaves it partly filled, with Tl)", "NdB₆ ends, before relaxing and in one cell of its face, in B₃, Nd at 0.5 Å, B₃ at 1.0 Å, B₃ at 2.4 Å", "the potential has no spin, and was given La in place of Nd"], "other_endings": [], "bonding": "shortest distance across 2.75 Å (B–Tl, the film's atom first); contacts within 1.17 times their covalent radii and 0.7 Å of both atoms' shortest: Nd–Tl 0.9 per nm² at 3.56 Å, Nd–Se 0.9 per nm² at 3.72 Å", "structure": {"cell_A": [[-9.779, 5.884, 0.0], [-0.42, -11.767, 0.0], [0.0, 0.0, 48.0]], "symbols": "Tl Se In In Se Se Se Tl Tl Se In In Se Se Se Tl Tl Se In In Se Se Se Tl Tl Se In In Se Se Se Tl Tl Se In In Se Se Se Tl Tl Se In In Se Se Se Tl Tl Se In In Se Se Se Tl Tl Se In In Se Se Se Tl Tl Se In In Se Se Se Tl Tl Se In In Se Se Se Tl Tl Se In In Se Se Se Tl Tl Se In In Se Se Se Tl B B B Nd B B B B B B Nd B B B B B B Nd B B B B B B Nd B B B B B B Nd B B B B B B Nd B B B B B B Nd B B B B B B Nd B B B B B B Nd B B B B B B Nd B B B B B B Nd B B B B B B Nd B B B B B B Nd B B B B B B Nd B B B B B B Nd B B B B B B Nd B B B B B B Nd B B B B B B Nd B B B B B B Nd B B B B B B Nd B B B", "substrate_atoms": 96, "positions_from_the_learned_potential_A": [[-0.9, -1.53, 6.53], [-9.1, 1.46, 7.04], [-0.29, -5.82, 9.01], [-5.03, -3.01, 9.01], [-5.94, -0.54, 9.04], [-2.5, -2.42, 9.05], [-9.11, 1.46, 11.01], [-2.65, -4.41, 11.91], [-0.88, -1.47, 11.91], [-4.21, -1.47, 12.78], [-5.1, -2.94, 14.76], [-0.21, -5.88, 14.76], [-1.02, -3.39, 14.76], [-7.41, 0.45, 14.76], [-4.21, -1.47, 16.74], [-0.88, -1.47, 17.61], [-2.65, -4.41, 17.61], [-9.1, 1.47, 18.48], [-0.21, -5.88, 20.47], [-8.22, 2.94, 20.47], [-5.91, -0.45, 20.47], [-2.52, -2.49, 20.47], [-9.1, 1.47, 22.45], [-2.65, -4.41, 23.32], [-0.88, -1.47, 23.32], [-4.23, -1.51, 24.24], [-5.13, -2.9, 26.27], [-0.22, -5.95, 26.24], [-0.98, -3.43, 26.07], [-7.45, 0.4, 26.13], [-4.04, -1.39, 28.19], [-2.38, -4.09, 28.66], [-4.44, -7.41, 6.53], [-2.44, 1.46, 7.04], [-3.41, 0.06, 9.01], [-8.15, 2.87, 9.01], [-9.06, 5.35, 9.04], [-6.04, -8.3, 9.05], [-2.45, 1.46, 11.01], [-5.77, 1.47, 11.91], [-4.42, -7.35, 11.91], [-7.33, 4.41, 12.78], [-8.22, 2.94, 14.76], [-3.33, 0.0, 14.76], [-4.14, 2.49, 14.76], [-0.75, 0.45, 14.76], [-7.75, -7.35, 16.74], [-4.42, -7.35, 17.61], [-5.77, 1.47, 17.61], [-2.44, 1.47, 18.48], [-3.33, 0.0, 20.47], [-1.98, -8.83, 20.47], [-9.03, 5.43, 20.47], [-5.64, 3.39, 20.47], [-2.86, -10.3, 22.45], [-5.77, 1.47, 23.32], [-4.42, -7.35, 23.32], [-7.7, -7.32, 24.28], [-8.2, 2.93, 26.18], [-3.24, -0.02, 26.13], [-4.28, 2.39, 26.24], [-1.15, -11.17, 26.13], [-7.36, 4.3, 28.22], [-5.86, 1.09, 28.69], [-7.56, -1.53, 6.53], [-5.98, -4.42, 7.04], [-6.95, -5.82, 9.01], [-1.91, -8.9, 9.01], [-2.82, -6.42, 9.04], [-9.16, -2.42, 9.05], [-5.99, -4.42, 11.01], [-9.31, -4.41, 11.91], [-7.54, -1.47, 11.91], [-1.09, -7.35, 12.78], [-1.98, -8.83, 14.76], [-6.87, -5.88, 14.76], [-7.68, -3.39, 14.76], [-4.29, -5.43, 14.76], [-1.09, -7.35, 16.74], [-7.54, -1.47, 17.61], [-9.31, -4.41, 17.61], [-5.98, -4.41, 18.48], [-6.87, -5.88, 20.47], [-5.1, -2.94, 20.47], [-2.79, -6.33, 20.47], [-9.18, -2.49, 20.47], [-5.98, -4.41, 22.45], [-9.31, -4.41, 23.32], [-7.54, -1.47, 23.32], [-1.13, -7.36, 24.25], [-2.19, -8.73, 26.2], [-6.75, -5.96, 26.33], [-7.65, -3.47, 26.29], [-4.22, -5.35, 26.34], [-1.28, -7.34, 28.22], [-9.53, -4.33, 28.64], [-3.54, -6.17, 41.46], [-7.06, -4.06, 41.46], [-6.81, 3.44, 41.47], [-9.31, -6.24, 41.05], [-4.98, -6.23, 40.71], [-6.44, -5.35, 40.72], [-6.48, -7.07, 40.73], [-6.97, -6.22, 39.25], [-5.5, -7.1, 39.25], [-5.45, -5.37, 39.23], [-2.45, -0.37, 38.69], [-8.31, -6.25, 38.26], [-9.8, -5.36, 38.26], [-9.42, 4.64, 38.26], [-0.12, -0.36, 36.82], [-8.41, 4.64, 36.82], [-8.8, -5.38, 36.81], [-5.99, -6.26, 36.3], [-1.45, -0.39, 35.82], [-7.82, 3.44, 35.82], [-8.08, -4.19, 35.83], [-3.67, -6.25, 34.38], [-7.08, -4.21, 34.39], [-6.82, 3.43, 34.38], [-9.33, -6.26, 33.96], [-5.01, -6.3, 33.39], [-6.49, -5.42, 33.41], [-6.52, -7.16, 33.43], [-7.02, -6.29, 31.96], [-5.55, -7.17, 31.93], [-5.52, -5.45, 31.92], [-7.36, 2.59, 31.52], [-8.47, -6.34, 31.25], [-9.84, -5.51, 31.16], [-9.46, 4.66, 31.21], [-8.43, -3.23, 41.46], [-2.17, -7.0, 41.46], [-1.92, 0.49, 41.47], [-4.42, -9.18, 41.05], [-9.87, -3.29, 40.71], [-1.55, -8.29, 40.72], [-1.59, -10.01, 40.73], [-2.08, -9.16, 39.25], [-0.61, -10.04, 39.25], [-0.57, -8.31, 39.23], [-7.34, 2.57, 38.69], [-3.42, -9.2, 38.26], [-4.91, -8.3, 38.26], [-4.53, 1.7, 38.26], [-5.01, 2.58, 36.82], [-3.52, 1.7, 36.82], [-3.91, -8.32, 36.81], [-1.1, -9.2, 36.3], [-6.34, 2.55, 35.82], [-2.93, 0.5, 35.82], [-3.19, -7.14, 35.82], [-8.57, -3.31, 34.39], [-2.19, -7.15, 34.38], [-1.93, 0.49, 34.37], [-4.43, -9.2, 33.93], [-9.9, -3.35, 33.4], [-1.6, -8.35, 33.39], [-1.64, -10.09, 33.41], [-2.1, -9.22, 31.92], [-0.65, -10.1, 31.95], [-0.6, -8.38, 31.92], [-2.49, -0.41, 31.53], [-3.53, -9.27, 31.16], [-4.9, -8.45, 31.19], [-4.52, 1.7, 31.16], [-3.33, -0.29, 41.46], [-6.85, 1.83, 41.46], [-7.02, -2.45, 41.47], [-9.1, -0.35, 41.05], [-4.77, -0.34, 40.71], [-6.23, 0.53, 40.72], [-6.27, -1.19, 40.73], [-6.76, -0.33, 39.25], [-5.29, -1.22, 39.25], [-5.24, 0.52, 39.23], [-2.66, -6.26, 38.69], [-8.1, -0.37, 38.26], [-9.59, 0.52, 38.26], [-9.63, -1.24, 38.26], [-0.33, -6.24, 36.82], [-8.62, -1.24, 36.82], [-8.59, 0.51, 36.81], [-5.78, -0.38, 36.3], [-1.66, -6.28, 35.82], [-8.03, -2.44, 35.82], [-7.87, 1.69, 35.82], [-3.46, -0.37, 34.38], [-6.87, 1.68, 34.38], [-7.03, -2.44, 34.38], [-9.1, -0.36, 33.93], [-4.8, -0.4, 33.4], [-6.28, 0.49, 33.39], [-6.32, -1.25, 33.41], [-6.78, -0.39, 31.92], [-5.32, -1.27, 31.94], [-5.28, 0.45, 31.93], [-7.55, -3.32, 31.62], [-8.21, -0.45, 31.15], [-9.58, 0.37, 31.18], [-9.61, -1.24, 31.19], [-8.22, 2.65, 41.46], [-1.96, -1.11, 41.46], [-2.13, -5.39, 41.47], [-4.21, -3.29, 41.05], [-9.66, 2.6, 40.71], [-1.34, -2.41, 40.72], [-1.38, -4.13, 40.73], [-1.87, -3.28, 39.25], [-0.4, -4.16, 39.25], [-0.36, -2.43, 39.23], [-7.55, -3.32, 38.69], [-3.21, -3.31, 38.26], [-4.7, -2.42, 38.26], [-4.74, -4.18, 38.26], [-5.22, -3.3, 36.82], [-3.73, -4.19, 36.82], [-3.7, -2.43, 36.81], [-0.89, -3.32, 36.3], [-6.55, -3.33, 35.82], [-3.14, -5.38, 35.82], [-2.98, -1.25, 35.83], [-8.36, 2.58, 34.38], [-1.98, -1.27, 34.38], [-2.14, -5.4, 34.38], [-4.21, -3.32, 33.96], [-9.69, 2.53, 33.39], [-1.39, -2.48, 33.4], [-1.42, -4.22, 33.42], [-1.92, -3.36, 31.96], [-0.44, -4.22, 31.93], [-0.42, -2.51, 31.91], [-2.68, -6.33, 31.52], [-3.35, -3.43, 31.2], [-4.72, -2.59, 31.21], [-4.77, -4.18, 31.2]], "relaxed_positions_A": [[-0.9, -1.53, 6.53], [-9.1, 1.46, 7.04], [-0.29, -5.82, 9.01], [-5.03, -3.01, 9.01], [-5.94, -0.54, 9.04], [-2.5, -2.42, 9.05], [-9.11, 1.46, 11.01], [-2.65, -4.41, 11.91], [-0.88, -1.47, 11.91], [-4.21, -1.47, 12.78], [-5.1, -2.94, 14.76], [-0.21, -5.88, 14.76], [-1.02, -3.39, 14.76], [-7.41, 0.45, 14.76], [-4.21, -1.47, 16.74], [-0.88, -1.47, 17.61], [-2.65, -4.41, 17.61], [-9.1, 1.47, 18.48], [-0.21, -5.88, 20.47], [-8.22, 2.94, 20.47], [-5.91, -0.45, 20.47], [-2.52, -2.49, 20.47], [-9.1, 1.47, 22.45], [-2.65, -4.41, 23.32], [-0.88, -1.47, 23.32], [-4.23, -1.49, 24.23], [-5.09, -2.89, 26.28], [-0.24, -5.92, 26.22], [-0.98, -3.39, 26.04], [-7.46, 0.44, 26.1], [-4.07, -1.35, 28.21], [-2.27, -4.02, 28.71], [-4.44, -7.41, 6.53], [-2.44, 1.46, 7.04], [-3.41, 0.06, 9.01], [-8.15, 2.87, 9.01], [-9.06, 5.35, 9.04], [-6.04, -8.3, 9.05], [-2.45, 1.46, 11.01], [-5.77, 1.47, 11.91], [-4.42, -7.35, 11.91], [-7.33, 4.41, 12.78], [-8.22, 2.94, 14.76], [-3.33, 0.0, 14.76], [-4.14, 2.49, 14.76], [-0.75, 0.45, 14.76], [-7.75, -7.35, 16.74], [-4.42, -7.35, 17.61], [-5.77, 1.47, 17.61], [-2.44, 1.47, 18.48], [-3.33, 0.0, 20.47], [-1.98, -8.83, 20.47], [-9.03, 5.43, 20.47], [-5.64, 3.39, 20.47], [-2.86, -10.3, 22.45], [-5.77, 1.47, 23.32], [-4.42, -7.35, 23.32], [-7.69, -7.29, 24.25], [-8.19, 2.97, 26.17], [-3.28, 0.01, 26.13], [-4.27, 2.44, 26.23], [-1.17, -11.18, 26.13], [-7.34, 4.35, 28.22], [-5.93, 1.1, 28.69], [-7.56, -1.53, 6.53], [-5.98, -4.42, 7.04], [-6.95, -5.82, 9.01], [-1.91, -8.9, 9.01], [-2.82, -6.42, 9.04], [-9.16, -2.42, 9.05], [-5.99, -4.42, 11.01], [-9.31, -4.41, 11.91], [-7.54, -1.47, 11.91], [-1.09, -7.35, 12.78], [-1.98, -8.83, 14.76], [-6.87, -5.88, 14.76], [-7.68, -3.39, 14.76], [-4.29, -5.43, 14.76], [-1.09, -7.35, 16.74], [-7.54, -1.47, 17.61], [-9.31, -4.41, 17.61], [-5.98, -4.41, 18.48], [-6.87, -5.88, 20.47], [-5.1, -2.94, 20.47], [-2.79, -6.33, 20.47], [-9.18, -2.49, 20.47], [-5.98, -4.41, 22.45], [-9.31, -4.41, 23.32], [-7.54, -1.47, 23.32], [-1.14, -7.36, 24.23], [-2.16, -8.71, 26.23], [-6.73, -5.94, 26.31], [-7.62, -3.45, 26.28], [-4.19, -5.33, 26.36], [-1.25, -7.31, 28.23], [-9.48, -4.42, 28.64], [-3.53, -6.16, 41.39], [-7.05, -4.04, 41.39], [-6.8, 3.45, 41.39], [-9.3, -6.22, 40.97], [-4.96, -6.22, 40.64], [-6.42, -5.34, 40.64], [-6.47, -7.06, 40.66], [-6.96, -6.2, 39.17], [-5.49, -7.09, 39.17], [-5.44, -5.35, 39.15], [-2.43, -0.36, 38.61], [-8.29, -6.24, 38.18], [-9.79, -5.35, 38.18], [-9.41, 4.66, 38.19], [-0.11, -0.35, 36.74], [-8.4, 4.65, 36.74], [-8.78, -5.36, 36.73], [-5.98, -6.25, 36.22], [-1.44, -0.39, 35.77], [-7.82, 3.45, 35.77], [-8.08, -4.19, 35.78], [-3.68, -6.26, 34.34], [-7.07, -4.22, 34.35], [-6.81, 3.43, 34.35], [-9.34, -6.26, 33.91], [-5.0, -6.3, 33.35], [-6.5, -5.41, 33.37], [-6.53, -7.17, 33.39], [-7.04, -6.3, 31.94], [-5.55, -7.19, 31.92], [-5.53, -5.45, 31.89], [-7.35, 2.62, 31.57], [-8.47, -6.4, 31.17], [-9.86, -5.55, 31.13], [-9.47, 4.61, 31.14], [-8.42, -3.22, 41.39], [-2.16, -6.98, 41.39], [-1.91, 0.51, 41.39], [-4.41, -9.17, 40.97], [-9.85, -3.27, 40.64], [-1.53, -8.28, 40.64], [-1.58, -10.0, 40.66], [-2.07, -9.15, 39.17], [-0.6, -10.03, 39.17], [-0.55, -8.3, 39.15], [-7.32, 2.58, 38.61], [-3.4, -9.18, 38.18], [-4.9, -8.29, 38.18], [-4.52, 1.72, 38.19], [-5.0, 2.59, 36.74], [-3.51, 1.71, 36.74], [-3.89, -8.3, 36.73], [-1.09, -9.19, 36.22], [-6.33, 2.55, 35.77], [-2.93, 0.51, 35.77], [-3.19, -7.14, 35.78], [-8.57, -3.31, 34.35], [-2.18, -7.16, 34.34], [-1.93, 0.49, 34.34], [-4.44, -9.22, 33.89], [-9.89, -3.36, 33.36], [-1.61, -8.35, 33.35], [-1.65, -10.11, 33.37], [-2.12, -9.24, 31.9], [-0.64, -10.13, 31.93], [-0.59, -8.39, 31.9], [-2.5, -0.44, 31.58], [-3.53, -9.29, 31.09], [-4.91, -8.45, 31.12], [-4.53, 1.69, 31.13], [-3.32, -0.28, 41.39], [-6.84, 1.84, 41.39], [-7.01, -2.43, 41.39], [-9.09, -0.34, 40.97], [-4.76, -0.33, 40.64], [-6.21, 0.54, 40.64], [-6.26, -1.18, 40.66], [-6.75, -0.32, 39.17], [-5.28, -1.21, 39.17], [-5.23, 0.53, 39.15], [-2.64, -6.24, 38.61], [-8.08, -0.36, 38.18], [-9.58, 0.53, 38.18], [-9.62, -1.23, 38.19], [-0.32, -6.23, 36.74], [-8.61, -1.23, 36.74], [-8.57, 0.52, 36.73], [-5.77, -0.37, 36.22], [-1.65, -6.28, 35.77], [-8.03, -2.43, 35.77], [-7.87, 1.69, 35.78], [-3.47, -0.37, 34.35], [-6.86, 1.67, 34.35], [-7.03, -2.44, 34.34], [-9.11, -0.36, 33.89], [-4.79, -0.42, 33.37], [-6.29, 0.48, 33.36], [-6.33, -1.27, 33.38], [-6.81, -0.39, 31.91], [-5.33, -1.29, 31.92], [-5.28, 0.45, 31.92], [-7.53, -3.28, 31.65], [-8.22, -0.46, 31.1], [-9.62, 0.35, 31.12], [-9.62, -1.27, 31.12], [-8.21, 2.67, 41.39], [-1.95, -1.1, 41.39], [-2.12, -5.38, 41.39], [-4.2, -3.28, 40.97], [-9.64, 2.61, 40.64], [-1.32, -2.4, 40.64], [-1.37, -4.12, 40.66], [-1.86, -3.26, 39.17], [-0.39, -4.15, 39.17], [-0.34, -2.41, 39.15], [-7.53, -3.3, 38.61], [-3.19, -3.3, 38.18], [-4.69, -2.41, 38.18], [-4.73, -4.17, 38.19], [-5.21, -3.29, 36.74], [-3.72, -4.17, 36.74], [-3.68, -2.42, 36.73], [-0.88, -3.31, 36.22], [-6.54, -3.33, 35.77], [-3.14, -5.38, 35.77], [-2.98, -1.25, 35.78], [-8.36, 2.58, 34.34], [-1.97, -1.28, 34.35], [-2.13, -5.4, 34.34], [-4.23, -3.35, 33.91], [-9.68, 2.52, 33.36], [-1.4, -2.48, 33.37], [-1.43, -4.24, 33.4], [-1.95, -3.38, 31.96], [-0.45, -4.26, 31.93], [-0.44, -2.52, 31.89], [-2.66, -6.37, 31.54], [-3.36, -3.45, 31.16], [-4.74, -2.59, 31.13], [-4.8, -4.19, 31.14]], "largest_force_eV_per_A": 0.052}, "notes_on_the_results": {"warnings": ["TlInSe₂'s bare levels, and so the dipole, are those of its partly filled plane, and may be far from a real surface's. So may the line-up, where the crystals hardly bond.", "The comparison with measurements had no search of the whole zone, and took every spin–orbit shift from r²SCAN, so it doesn't test how the edges of TlInSe₂ are found here."]}, "run_times": ["structure search with the learned potential PET-MAD and D3 (236 atoms): 568 s on 16 vCPUs (AMD EPYC).", "r²SCAN+rVV10 potentials and edges of a bulk crystal in our DFT code (8 atoms): 6 s on 16 vCPUs (AMD EPYC).", "HSE06 band edges of a bulk crystal in our DFT code (8 atoms): 34 s on 16 vCPUs (Intel Xeon).", "r²SCAN+rVV10 relaxation of a slab in our DFT code, 3 runs (96 to 236 atoms): 140 to 744 s each on 16 vCPUs (AMD EPYC, Intel Xeon).", "r²SCAN+rVV10 single point of a slab in our DFT code (236 atoms): 660 s on 60 vCPUs (Intel Xeon).", "r²SCAN+rVV10 single point of a slab in our DFT code, 2 runs (96 to 140 atoms): 151 to 171 s each on 16 vCPUs (AMD EPYC).", "HSE06 band edges of TlInSe₂, at listed points and over the zone, in our DFT code (8 atoms): 14 s on 16 vCPUs (AMD EPYC).", "HSE06 band edges of TlInSe₂ over the zone, without and with spin–orbit coupling, each started from r²SCAN, in our DFT code (8 atoms): 82 s on 16 vCPUs (Intel Xeon)."]}